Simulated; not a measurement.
{"formula": "CaY2Ni9", "space_group": "R3m", "property": "orbital make-up of the electronic states", "method": {"name": "r²SCAN, with Löwdin's projections of the states", "program": "our DFT code", "known_error": "In our tests on 61 crystals, our DFT code and VASP agreed within 0.05 eV on a centre and 1 point on a share nine times in ten, but another choice of orbitals often changes a share by 10 to 60% of itself, and typically moves a centre by 0.1 eV, or by 0.3 for an early metal's d and 0.7 for a metal's p."}, "notes": ["Our DFT code projects the states on free atoms' orbitals, made orthogonal by Löwdin's method, and our own script averages over energy, so counts and shares are approximate.", "A shell's centre is the mean energy of the middle 80% of its filled states, over all its element's atoms, and its marks are the means around their 10% and 90% points. Its count includes its share of the bonds, so a formally empty shell has one too.", "Energies are from the Fermi level, and states are counted down to −12 eV, or −17 for Y 4d. A shell may have gaps between its marks, so its centre is a mean and needn't be a level. Weight in a distant band can pull a mark far out, and the centre too.", "Densities of states are of both spins, and are converged to about 5%, except beside narrow peaks and in dips. Those at the Fermi level are averaged over about 0.1 eV, so beside a steep edge they take in its tail.", "The rest of the states lies in shells that aren't named, such as most elements' outer s, or in no orbital, as between the atoms. Most metals' empty p shells aren't projected on, so their neighbours' counts and shares take in part of that weight.", "The empty d shell of Ca is projected on for the shares, and not for the counts.", "The d shells of Ca and Y are wide enough to take in part of the neighbours' states, so their weight in the filled states and at the Fermi level can be too high."], "caution": "The crystal's structure or ground state is in some doubt; see the notes after the results.", "structure": {"cell": {"a": 4.923, "c": 24.166}, "sites": [["Ca", "3a", 0, 0, 0], ["Y", "3a", 0, 0, 0.1383], ["Y", "3a", 0, 0, 0.2799], ["Ni", "3a", 0, 0, 0.4725], ["Ni", "3a", 0, 0, 0.6396], ["Ni", "3a", 0, 0, 0.8067], ["Ni", "9b", 0.1664, 0.8336, 0.5536], ["Ni", "9b", 0.1668, 0.8332, 0.3923]], "relaxed_in": "r²SCAN", "starting_structure": "a guess, made by putting other elements into another crystal's structure, and relaxing or resizing it with learned potentials"}, "values": {"filled_shells": {"Y 4d": {"electrons_per_atom": 2.3, "centre_eV": -2.66, "lower_mark_eV": -4.8, "upper_mark_eV": -0.8}, "Ni 3d": {"electrons_per_atom": 8.9, "centre_eV": -1.93, "lower_mark_eV": -3.4, "upper_mark_eV": -0.7}}, "states_at_the_fermi_level_per_eV_per_atom": 0.71, "mean_states_per_eV_per_atom_in_ranges_from_the_fermi_level": {"−1.5 to 0 eV": 1.82, "−0.3 to 0 eV": 0.68, "0 to 0.3 eV": 0.84, "0 to 1.5 eV": 0.6}, "shares_at_the_fermi_level_percent": {"Ni 3d": 71, "Y 4d": 10, "Ca 3d": 2, "the rest": 17}, "states_at_the_fermi_level_per_eV_per_atom_of_its_element": {"Ca 3d": 0.2, "Y 4d": 0.41, "Ni 3d": 0.67}}, "ground_state": {"method": "r²SCAN", "program": "our DFT code", "energy_above_hull_meV_per_atom": 6, "magnetic_order": "ferromagnetic", "kind_of_order_is_decided_in_this_method": false}, "notes_on_the_results": {"notes": ["Within 1.5 eV of the Fermi level the density of states, per eV and atom and averaged over about 0.1 eV, is highest (2.87) at −1.05 eV. Within 1.5 eV of the Fermi level it is lowest (0.42) at +0.55 eV.", "The remaining notes are on the crystal's structure and ground state.", "Learned potentials relaxed some other structures of this formula and put them higher, and DFT didn't calculate them, so one may still be lower.", "The magnetic order is undecided, since the lowest states are too close to rank with confidence. DFT often gives a metal weak moments that the real one lacks, so this one's may not be real."]}, "run_times": {"this_property": ["Our DFT code, r²SCAN single point with density of states, 2 runs (12 atoms, 9×9×9 k-mesh, 16×16×16 k-mesh for the density of states, spin-polarised): 3.8 min each on 16 vCPUs (AMD EPYC).", "Of these, the runs added for the analysis of the shells (methods run: r²SCAN) used 60 vCPU-minutes.", "Of these, the runs added for the analysis of the Fermi level (methods run: r²SCAN) used 61 vCPU-minutes.", "A calculation may also rest on runs that weren't added for it."]}}